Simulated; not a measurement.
{"material": "amorphous Y₄₃Si₄₁Al₁₆ oxide", "family": "silicate, aluminate and oxynitride glasses", "design": {"Al": 16, "Mg": 0, "Sr": 0, "La": 0, "Y": 43, "Sc": 0, "Ta": 0, "Ti": 0, "nitrogen": 0}, "nominal_atomic_percent": {"Y": 15.9, "Si": 15.16, "Al": 5.92, "O": 63.03}, "method": "One small cell of this glass, which a learned potential quenched from the melt. r²SCAN in the DFT code relaxed the atoms without spin, in a cell whose volume the potential had set, and HSE06 was run on the result. A gap lies between a cell's highest filled and lowest empty levels at Γ, so tail and defect states count. The formation energy is from the elements' crystals and O₂ and N₂ molecules, with no correction. The quench is many orders of magnitude faster than any real melt's, and the glass has no hydrogen or pores, so a deposited film may be denser or lighter. This composition may crystallise or unmix when it is really melted.", "check_against_measurements": "None of these values has been checked against measurements.", "atoms_in_the_cell": {"Al": 4, "O": 50, "Si": 13, "Y": 12}, "shows_crystalline_order": false, "formation_energy_ev_per_atom": -3.331, "r2scan_gap_ev": 4.982, "hse06_gap_ev": 6.073, "relaxation": {"converged": true, "steps": 11, "energy_change_ev": -0.094, "largest_force_left_ev_per_angstrom": 0.048}, "structure_from_the_learned_potential": {"cubic_cell_side_angstrom": 10.199, "positions_angstrom": {"Al": [[0.84, 8.307, 0.146], [4.972, 7.272, 5.626], [6.502, 9.25, 1.009], [9.649, 2.857, 4.861]], "O": [[8.81, 5.655, 0.741], [6.469, 3.637, 1.446], [6.596, 4.296, 5.166], [9.277, 1.985, 6.418], [0.831, 7.657, 1.754], [0.21, 1.601, 3.916], [3.635, 7.315, 9.114], [5.022, 5.096, 8.699], [5.197, 2.308, 4.233], [9.603, 4.575, 4.472], [0.013, 5.967, 6.889], [9.747, 9.413, 9.767], [0.661, 7.047, 9.139], [5.508, 6.265, 1.597], [1.712, 9.459, 3.658], [8.198, 9.027, 1.982], [1.411, 8.234, 6.79], [2.514, 4.904, 8.152], [1.37, 0.939, 7.595], [8.224, 6.981, 3.797], [2.714, 1.213, 4.54], [8.067, 4.638, 8.353], [3.826, 6.379, 6.6], [6.596, 7.358, 6.249], [4.861, 9.079, 0.437], [3.317, 3.981, 4.579], [3.576, 4.335, 1.568], [7.726, 9.615, 4.463], [3.836, 2.197, 6.59], [8.977, 8.081, 7.663], [7.304, 8.24, 9.851], [4.845, 6.519, 4.03], [3.37, 7.878, 2.386], [7.954, 2.356, 4.099], [0.605, 0.509, 1.795], [6.63, 1.816, 6.377], [4.076, 9.807, 8.162], [8.394, 2.086, 0.376], [4.615, 8.982, 5.519], [6.533, 0.818, 1.476], [5.986, 2.33, 9.445], [2.36, 2.14, 2.365], [7.717, 0.069, 8.205], [2.24, 9.329, 10.015], [2.553, 2.574, 10.053], [1.1, 3.259, 6.065], [6.021, 8.486, 2.749], [1.49, 6.707, 3.969], [0.917, 4.207, 1.212], [0.042, 2.779, 8.621]], "Si": [[4.854, 7.327, 2.596], [1.867, 7.967, 3.01], [0.292, 7.426, 7.566], [1.547, 0.939, 3.195], [6.773, 2.238, 0.687], [6.638, 2.677, 5.015], [0.535, 2.227, 7.148], [8.403, 8.995, 8.916], [2.337, 3.38, 1.301], [3.776, 8.928, 9.478], [3.674, 2.46, 5.004], [7.619, 8.42, 3.389], [3.741, 5.988, 8.208]], "Y": [[1.883, 5.314, 5.7], [9.881, 5.747, 2.612], [6.811, 5.595, 10.125], [6.549, 9.712, 6.337], [5.075, 4.427, 3.037], [8.721, 0.912, 2.523], [10.123, 4.886, 9.384], [0.944, 1.064, 9.917], [8.08, 5.801, 5.916], [2.788, 9.883, 6.342], [7.892, 2.383, 8.187], [4.061, 3.038, 8.557]]}}, "structure_relaxed_by_dft": {"cubic_cell_side_angstrom": 10.199, "positions_angstrom": {"Al": [[0.876, 8.318, 0.141], [4.938, 7.227, 5.634], [6.486, 9.263, 1.037], [9.643, 2.871, 4.827]], "O": [[8.821, 5.668, 0.729], [6.494, 3.631, 1.443], [6.685, 4.248, 5.307], [9.268, 2.053, 6.393], [0.855, 7.678, 1.751], [0.23, 1.618, 3.899], [3.647, 7.323, 9.08], [5.021, 5.099, 8.669], [5.213, 2.351, 4.243], [9.672, 4.595, 4.483], [0.023, 5.954, 6.927], [9.747, 9.391, 9.788], [0.692, 7.043, 9.154], [5.493, 6.257, 1.582], [1.725, 9.487, 3.629], [8.211, 9.06, 2.049], [1.363, 8.259, 6.811], [2.493, 4.897, 8.204], [1.345, 0.943, 7.559], [8.2, 6.965, 3.808], [2.716, 1.237, 4.565], [8.059, 4.664, 8.339], [3.76, 6.35, 6.589], [6.531, 7.316, 6.335], [4.871, 9.128, 0.384], [3.322, 3.991, 4.545], [3.575, 4.328, 1.469], [7.67, 9.553, 4.561], [3.855, 2.228, 6.592], [8.939, 8.005, 7.725], [7.3, 8.223, 9.908], [4.874, 6.473, 4.029], [3.39, 7.873, 2.404], [7.959, 2.364, 4.076], [0.637, 0.573, 1.764], [6.625, 1.745, 6.368], [4.126, 9.78, 8.087], [8.408, 2.114, 0.337], [4.569, 8.93, 5.487], [6.558, 0.835, 1.447], [6.002, 2.369, 9.422], [2.42, 2.174, 2.395], [7.722, 0.047, 8.25], [2.257, 9.347, 9.946], [2.51, 2.539, 10.051], [1.147, 3.252, 6.053], [6.024, 8.478, 2.745], [1.488, 6.752, 3.978], [0.905, 4.18, 1.237], [0.019, 2.788, 8.593]], "Si": [[4.873, 7.308, 2.619], [1.884, 7.988, 3.006], [0.284, 7.417, 7.594], [1.579, 0.973, 3.183], [6.787, 2.246, 0.655], [6.658, 2.653, 5.035], [0.524, 2.248, 7.123], [8.392, 8.967, 8.959], [2.329, 3.366, 1.288], [3.795, 8.933, 9.421], [3.685, 2.484, 5.012], [7.616, 8.421, 3.43], [3.725, 5.974, 8.201]], "Y": [[1.845, 5.299, 5.68], [9.867, 5.786, 2.627], [6.82, 5.584, 10.102], [6.46, 9.664, 6.402], [5.031, 4.399, 2.971], [8.754, 0.937, 2.48], [10.149, 4.886, 9.388], [0.897, 1.069, 9.854], [8.063, 5.794, 6.03], [2.759, 9.878, 6.309], [7.885, 2.386, 8.156], [4.043, 3.056, 8.578]]}}, "run_times": ["a learned potential's quench at 7 K/ps in LAMMPS, 4 melts to a run, 4 runs (403 atoms): 2,649 to 4,757 s each on 4 vCPUs (AMD EPYC, Intel Xeon).", "a learned potential's quench of 6 small cells in LAMMPS (81 atoms): 283 s on 4 vCPUs (AMD EPYC).", "r²SCAN relaxation, 6 runs (79 to 81 atoms): 26 to 73 s each on 16 vCPUs (AMD EPYC, Intel Xeon).", "r²SCAN single point, 6 runs (79 to 81 atoms): 6 to 20 s each on 16 vCPUs (AMD EPYC, Intel Xeon).", "HSE06 single point, 6 runs (79 to 81 atoms): 12 to 41 s each on 16 vCPUs (AMD EPYC, Intel Xeon)."]}